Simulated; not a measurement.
{"property": "how strain changes a point defect's energies", "host": "bixbyite Sc2O3", "formula": "Sc2O3", "defect": "F on a site of O paired with Zr on a site of Sc", "symbol": "F_O–Zr_Sc", "method": "Plane-wave PAW DFT in our DFT code, in a supercell of 160 sites with one k-point away from Γ, Gaussian smearing of 0.01 eV and no symmetry, at 0 K and without vibrations, dispersion or spin–orbit coupling. Each charge starts from its own lowest site, structure and spin, which a search of many sites, rebonded shapes and random moves had found in r²SCAN and HSE06, without strain and with an older build. HSE06 relaxed the atoms to 0.005 eV/Å without strain, and to 0.01 at each strain of the series. DD-r²SCAN and r²SCAN each moved the atoms again, without strain. Each method has its own lattice and elastic constants, and its cutoff's middle is 510 eV in HSE06, 570 eV in DD-r²SCAN and 570 eV in r²SCAN. DD-r²SCAN is a dielectric-dependent global hybrid on r²SCAN, whose 23.5% of exact exchange is the inverse of r²SCAN's optical permittivity. Each relaxed cell was searched for lower electronic states, with an open shell's net spin held. A strained one starts from the unstrained structure and magnetic order, so another form may come lower under strain. Dipoles come from the stress less the perfect supercell's, averaged over the defect's own symmetry. Charged formation energies have Kumagai and Oba's correction, with r²SCAN's static permittivity and its slope in the strain. Their dipoles take the band edge's own slope, in place of the program's estimated offset.", "known_error": "Against measurements, and as a share of their mean size, HSE06 missed the volumes of 12 dopants in Si, Ge, GaAs and diamond by 20% on average, the pressure shifts of 16 levels in Si, Ge, GaAs and InP by 19%, and the traceless dipoles of 6 defects in Si and diamond by 26%, with every clear sign right. Most of those levels' shifts are largely the band's own. No other host was checked, and so no oxide or nitride.", "definitions": "Strain and stress are positive in tension. The conventional cell's a lies along x and its b in the plane of x and y, and tensors are listed as xx, yy, zz, yz, xz and xy. The elastic dipole is minus the formation energy's slope in the strain, with the atoms' chemical potentials fixed. The relaxation volume is that energy's slope in the pressure, where 1 Å³ is 6.24 meV/GPa. It's the crystal's change of volume at a fixed number of sites. An atom's listed neighbours are only its nearest, and may leave out bonds that are over about a tenth longer. A charged defect's values depend on where its electrons go, and have the Fermi level tied to the valence band's top unless they name the conduction band. Where a strain splits either edge, dipoles and slopes take its mean, while the series takes the highest valence state and the lowest conduction one. Under biaxial strain the crystal is a film on the named plane with a free face, and under uniaxial stress a bar along the named direction with free sides, both by linear elasticity. Slopes are for the printed orientation under each equivalent plane or direction. The series takes at each sign the one that lowers the energy most, as if the defect could turn. Each charge is oriented and turned by itself, so the difference of two charges' printed slopes needn't be a level's. The values hold only for the printed form and its copies under the host's symmetry. Any form on an unlike site or along an unlike bond wasn't strained, though it can lie close in energy and have slopes of the other sign.", "notes": ["By the search it can also take the charge -2 and +2, at which it wasn't strained.", "All the methods share a supercell and k-point that needn't have the host's symmetry. Where an unpaired electron has nearly equal orbitals to choose from, that can pick one or turn the dipole."], "host_crystal": {"space_group": "Ia-3", "a_b_c_Å": {"HSE06": [9.825, 9.825, 9.825], "DD-r²SCAN": [9.799, 9.799, 9.799], "r²SCAN": [9.834, 9.834, 9.834]}, "volume_per_atom_Å3": {"HSE06": 11.85, "DD-r²SCAN": 11.76, "r²SCAN": 11.89}, "bulk_modulus_GPa": {"HSE06": 182, "DD-r²SCAN": 192, "r²SCAN": 182}, "elastic_constants_in_HSE06_GPa": {"C11": 292, "C12": 128, "C44": 95}, "band_gap_eV": {"HSE06": 5.71, "DD-r²SCAN": 6.73, "r²SCAN": 4.44}, "gap_under_pressure_meV_per_GPa": {"HSE06": 8.1, "DD-r²SCAN": 8.1, "r²SCAN": 8.3}, "dipole_to_add_per_unit_charge_for_the_conduction_band_in_HSE06_eV": [1.5, 1.5, 1.5, 0.0, 0.0, 0.0]}, "states": [{"charge": 1, "net_spin_μB": 1, "structure_in_HSE06": {"point_group_within_0.04_Å": "1", "in_words": "One Zr has 5 O at 2.04 to 2.18 Å and 1 F at 2.50 Å, and lies 0.33 Å from a site of Sc, which in the perfect crystal has 6 neighbours at a mean 2.12 Å. One F has 3 Sc at 2.16 to 2.31 Å and 1 Zr at 2.50 Å, and lies on a site of O, which in the perfect crystal has 4 neighbours at a mean 2.12 Å. The largest moments, in μB, are 0.43 on Zr.", "nearest_atoms_Å": ["F -0.40 0.91 -0.76", "Zr 0.40 -0.91 0.76", "O -0.55 -2.34 1.86", "O 1.83 -1.76 -0.45", "O 1.81 0.45 1.41", "O -0.84 0.41 1.88", "Sc 0.71 1.82 -2.37", "O -0.83 -1.81 -0.80", "Sc -1.90 1.79 0.60", "Sc -1.86 -0.40 -1.97"]}, "Bader_charges_and_volumes_in_HSE06": "Zr +2.28 e and 13.2 Å³; F -0.86 e and 12.7 Å³; the perfect host's O -1.43 e and 14.1 Å³; the perfect host's Sc +2.14 e and 8.4 Å³", "elastic_dipole_eV": {"HSE06": [6.1, 5.6, 5.9, -0.6, -0.9, 0.9], "DD-r²SCAN": [6.3, 5.7, 5.9, -0.3, -1.0, 1.0], "r²SCAN": [6.1, 5.7, 6.1, -0.4, -0.8, 0.9]}, "relaxation_volume_Å3": {"HSE06": 5.1, "DD-r²SCAN": 5.0, "r²SCAN": 5.2}, "relaxation_volume_with_the_Fermi_level_at_the_conduction_band_Å3": {"HSE06": 6.4, "DD-r²SCAN": 6.3, "r²SCAN": 6.6}, "slopes_of_the_formation_energy": {"meV_per_%_of_biaxial_strain": {"(0 0 1)": {"HSE06": -65, "DD-r²SCAN": -67, "r²SCAN": -64}, "(0 1 0)": {"HSE06": -72, "DD-r²SCAN": -72, "r²SCAN": -70}, "(1 0 0)": {"HSE06": -61, "DD-r²SCAN": -60, "r²SCAN": -63}}, "meV_per_%_of_strain_under_uniaxial_stress": {"[1 1 0]": {"HSE06": -36, "DD-r²SCAN": -39, "r²SCAN": -36}, "[1 -1 0]": {"HSE06": -14, "DD-r²SCAN": -13, "r²SCAN": -13}, "[1 0 -1]": {"HSE06": -38, "DD-r²SCAN": -40, "r²SCAN": -36}, "[1 0 1], [0 1 1]": {"HSE06": -17, "DD-r²SCAN": -17, "r²SCAN": -18}, "[0 1 -1]": {"HSE06": -30, "DD-r²SCAN": -27, "r²SCAN": -29}}}}, {"charge": 0, "net_spin_μB": 0, "structure_in_HSE06": {"point_group_within_0.1_Å": "1", "in_words": "One Zr has 5 O at 2.04 to 2.25 Å, and lies 0.41 Å from a site of Sc, which in the perfect crystal has 6 neighbours at a mean 2.12 Å. One F has 3 Sc at 2.13 to 2.27 Å, and lies 0.18 Å from a site of O, which in the perfect crystal has 4 neighbours at a mean 2.12 Å.", "nearest_atoms_Å": ["F -0.46 0.96 -0.81", "Zr 0.46 -0.96 0.81", "O 1.80 0.48 1.36", "O 1.82 -1.76 -0.49", "O -0.61 -2.39 1.86", "Sc 0.71 1.81 -2.38", "O -0.84 0.38 1.87", "Sc -1.90 1.76 0.59", "O -0.83 -1.84 -0.80", "Sc -1.85 -0.41 -1.96"]}, "Bader_charges_and_volumes_in_HSE06": "Zr +1.89 e and 15.1 Å³; F -0.86 e and 12.7 Å³", "elastic_dipole_eV": {"HSE06": [8.5, 7.8, 8.5, -1.5, 0.3, 0.8], "DD-r²SCAN": [8.7, 7.9, 8.6, -1.3, 0.3, 0.7], "r²SCAN": [8.3, 7.7, 8.4, -1.3, 0.3, 0.9]}, "relaxation_volume_Å3": {"HSE06": 7.2, "DD-r²SCAN": 7.0, "r²SCAN": 7.2}, "slopes_of_the_formation_energy": {"meV_per_%_of_biaxial_strain": {"(0 0 1), (1 0 0)": {"HSE06": -88, "DD-r²SCAN": -88, "r²SCAN": -86}, "(0 1 0)": {"HSE06": -102, "DD-r²SCAN": -102, "r²SCAN": -98}}, "meV_per_%_of_strain_under_uniaxial_stress": {"[1 1 0], [1 0 1]": {"HSE06": -43, "DD-r²SCAN": -43, "r²SCAN": -42}, "[1 -1 0]": {"HSE06": -24, "DD-r²SCAN": -25, "r²SCAN": -22}, "[1 0 -1]": {"HSE06": -35, "DD-r²SCAN": -35, "r²SCAN": -33}, "[0 1 -1]": {"HSE06": -52, "DD-r²SCAN": -50, "r²SCAN": -49}, "[0 1 1]": {"HSE06": -15, "DD-r²SCAN": -17, "r²SCAN": -17}}}}, {"charge": -1, "net_spin_μB": 1, "structure_in_HSE06": {"point_group_within_0.04_Å": "1", "in_words": "One Zr has 5 O at 2.05 to 2.25 Å, and lies 0.42 Å from a site of Sc, which in the perfect crystal has 6 neighbours at a mean 2.12 Å. One F has 3 Sc at 2.14 to 2.26 Å, and lies 0.16 Å from a site of O, which in the perfect crystal has 4 neighbours at a mean 2.12 Å. The largest moments, in μB, are 0.24 on Sc.", "nearest_atoms_Å": ["F -0.47 0.96 -0.81", "Zr 0.47 -0.95 0.81", "O 1.83 -1.75 -0.50", "O 1.82 0.49 1.36", "O -0.61 -2.37 1.85", "O -0.77 0.39 1.89", "Sc 0.70 1.82 -2.38", "Sc -1.98 1.68 0.67", "O -0.82 -1.84 -0.81", "Sc -1.84 -0.41 -1.97"]}, "Bader_charges_and_volumes_in_HSE06": "Zr +1.88 e and 15.1 Å³; F -0.86 e and 12.9 Å³", "elastic_dipole_eV": {"HSE06": [11.5, 10.8, 11.5, -0.7, 1.3, 0.0], "DD-r²SCAN": [11.7, 11.0, 11.7, -0.6, 1.4, -0.1], "r²SCAN": [11.3, 10.7, 11.4, -0.6, 1.2, 0.1]}, "relaxation_volume_Å3": {"HSE06": 9.9, "DD-r²SCAN": 9.6, "r²SCAN": 9.8}, "relaxation_volume_with_the_Fermi_level_at_the_conduction_band_Å3": {"HSE06": 8.6, "DD-r²SCAN": 8.3, "r²SCAN": 8.5}, "slopes_of_the_formation_energy": {"meV_per_%_of_biaxial_strain": {"(0 0 1)": {"HSE06": -122, "DD-r²SCAN": -123, "r²SCAN": -118}, "(0 1 0)": {"HSE06": -136, "DD-r²SCAN": -136, "r²SCAN": -130}, "(1 0 0)": {"HSE06": -123, "DD-r²SCAN": -123, "r²SCAN": -120}}, "meV_per_%_of_strain_under_uniaxial_stress": {"[1 1 0], [1 -1 0]": {"HSE06": -46, "DD-r²SCAN": -47, "r²SCAN": -45}, "[1 0 -1]": {"HSE06": -36, "DD-r²SCAN": -36, "r²SCAN": -35}, "[1 0 1]": {"HSE06": -67, "DD-r²SCAN": -69, "r²SCAN": -64}, "[0 1 -1]": {"HSE06": -56, "DD-r²SCAN": -54, "r²SCAN": -53}, "[0 1 1]": {"HSE06": -38, "DD-r²SCAN": -40, "r²SCAN": -38}}}}], "levels": [{"transition": "(+1/0)", "above_the_valence_band_eV": {"HSE06": 4.8, "DD-r²SCAN": 5.46, "r²SCAN": 4.0}, "growth_of_its_distance_from_the_valence_band_meV_per_GPa": {"HSE06": 13, "DD-r²SCAN": 13, "r²SCAN": 12}, "growth_of_its_distance_from_the_conduction_band_meV_per_GPa": {"HSE06": -5, "DD-r²SCAN": -4, "r²SCAN": -4}}, {"transition": "(0/-1)", "notes": ["In r²SCAN it lies outside the gap."], "above_the_valence_band_eV": {"HSE06": 5.5, "DD-r²SCAN": 6.12, "r²SCAN": 4.6}, "growth_of_its_distance_from_the_valence_band_meV_per_GPa": {"HSE06": 17, "DD-r²SCAN": 16, "r²SCAN": 16}, "growth_of_its_distance_from_the_conduction_band_meV_per_GPa": {"HSE06": -8, "DD-r²SCAN": -8, "r²SCAN": -8}}], "agreement_of_the_methods": "Each of the defect's volumes and slopes has 3 methods. Of the 32 that aren't close to zero, they agree on every sign, and their range is a median 5% of the largest size. They agree on the order of the charges' volumes. With r²SCAN in VASP at 600 eV, on the same lattice, elastic constants and k-points, the relaxation volume of the charge 0 is 7.3 Å³ against 7.2, which differs by 1% of the host's volume per atom. Its dipole's components change by up to 0.1 eV and its principal values by 0.1, of at most 9.5.", "series_in_HSE06": {"hydrostatic_pressure": {"volume_change_%": [-1.5, 0.0, 1.5], "pressure_GPa": [2.83, 0.0, -2.64], "band_gap_eV": [5.734, 5.712, 5.69], "charge_+1": {"change_in_formation_energy_meV": [89, 0, -88], "the_same_at_the_conduction_band_meV": [111, 0, -110], "mean_distance_from_Zr_to_its_5_nearest_O_Å": [2.086, 2.093, 2.1], "mean_distance_from_F_to_its_3_nearest_Sc_Å": [2.216, 2.224, 2.232]}, "charge_0": {"change_in_formation_energy_meV": [124, 0, -124], "mean_distance_from_Zr_to_its_5_nearest_O_Å": [2.103, 2.111, 2.118], "mean_distance_from_F_to_its_3_nearest_Sc_Å": [2.18, 2.187, 2.195]}, "charge_-1": {"change_in_formation_energy_meV": [168, 0, -168], "mean_distance_from_Zr_to_its_5_nearest_O_Å": [2.1, 2.108, 2.116], "mean_distance_from_F_to_its_3_nearest_Sc_Å": [2.203, 2.21, 2.218]}, "(+1/0)_above_the_valence_band_eV": [4.832, 4.797, 4.761], "(0/-1)_above_the_valence_band_eV": [5.546, 5.502, 5.457]}, "biaxial_strain_on_(0 0 1)_unless_another_is_named": {"strain_%": [-2.0, -1.0, 0.0, 1.0, 2.0], "stress_GPa": [-6.55, -3.17, 0.0, 2.97, 5.76], "volume_change_per_unit_strain": 1.13, "band_gap_eV": [5.673, 5.697, 5.712, 5.649, 5.582], "rise_of_the_valence_top_beyond_its_mean_slope_meV": [67, 31, 0, 46, 92], "charge_+1": {"plane": ["(1 0 0)", "(1 0 0)", null, "(0 1 0)", "(0 1 0)"], "change_in_formation_energy_meV": [190, 92, 0, -27, -56], "the_same_at_the_conduction_band_meV": [150, 77, 0, -90, -187], "mean_distance_from_Zr_to_its_5_nearest_O_Å": [2.082, 2.087, 2.093, 2.097, 2.102], "mean_distance_from_F_to_its_3_nearest_Sc_Å": [2.198, 2.21, 2.224, 2.223, 2.22]}, "charge_0": {"plane": ["(1 0 0)", "(1 0 0)", null, "(0 1 0)", "(0 1 0)"], "change_in_formation_energy_meV": [182, 90, 0, -102, -202], "mean_distance_from_Zr_to_its_5_nearest_O_Å": [2.099, 2.105, 2.111, 2.116, 2.122], "mean_distance_from_F_to_its_3_nearest_Sc_Å": [2.165, 2.175, 2.187, 2.188, 2.189]}, "charge_-1": {"plane": ["(0 0 1)", "(0 0 1)", null, "(0 1 0)", "(0 1 0)"], "change_in_formation_energy_meV": [184, 94, 0, -178, -353], "mean_distance_from_Zr_to_its_5_nearest_O_Å": [2.097, 2.103, 2.108, 2.113, 2.119], "mean_distance_from_F_to_its_3_nearest_Sc_Å": [2.206, 2.208, 2.21, 2.21, 2.21]}, "(+1/0)_above_the_valence_band_eV": [4.79, 4.794, 4.797, 4.722, 4.651], "(0/-1)_above_the_valence_band_eV": [5.504, 5.506, 5.502, 5.425, 5.352]}, "uniaxial_stress_along_[1 1 0]_unless_another_is_named": {"strain_%": [-1.0, 0.0, 1.0], "stress_GPa": [-2.39, 0.0, 2.29], "volume_change_per_unit_strain": 0.43, "band_gap_eV": [5.704, 5.712, 5.688], "rise_of_the_valence_top_beyond_its_mean_slope_meV": [15, 0, 18], "charge_+1": {"direction": ["[1 -1 0]", null, "[1 0 -1]"], "change_in_formation_energy_meV": [27, 0, -21], "the_same_at_the_conduction_band_meV": [18, 0, -45], "mean_distance_from_Zr_to_its_5_nearest_O_Å": [2.093, 2.093, 2.095], "mean_distance_from_F_to_its_3_nearest_Sc_Å": [2.228, 2.224, 2.227]}, "charge_0": {"direction": ["[0 1 1]", null, "[0 1 -1]"], "change_in_formation_energy_meV": [15, 0, -52], "mean_distance_from_Zr_to_its_5_nearest_O_Å": [2.106, 2.111, 2.111], "mean_distance_from_F_to_its_3_nearest_Sc_Å": [2.181, 2.187, 2.19]}, "charge_-1": {"direction": ["[1 0 -1]", null, "[1 0 1]"], "change_in_formation_energy_meV": [19, 0, -86], "mean_distance_from_Zr_to_its_5_nearest_O_Å": [2.106, 2.108, 2.11], "mean_distance_from_F_to_its_3_nearest_Sc_Å": [2.207, 2.21, 2.206]}, "(+1/0)_above_the_valence_band_eV": [4.786, 4.797, 4.766], "(0/-1)_above_the_valence_band_eV": [5.506, 5.502, 5.468]}}, "run_times": ["HSE06 relaxation and search for lower states of the perfect supercell, in our DFT code (160 atoms): 33 s on one H200.", "HSE06 relaxation and search for lower states, in our DFT code, 3 runs (160 atoms): 45 to 51 s each on one H100.", "HSE06 relaxations and searches for lower states under strain of the perfect supercell, in our DFT code, 9 runs (160 atoms): 60 to 115 s each on one H200.", "HSE06 relaxations and searches for lower states under strain, in our DFT code, 3 runs (160 atoms): 234 to 325 s each on one H100.", "DD-r²SCAN relaxation and search for lower states of the perfect supercell, in our DFT code (160 atoms): 51 s on one H200.", "DD-r²SCAN relaxation and search for lower states, in our DFT code, 3 runs (160 atoms): 62 to 112 s each on one H100.", "r²SCAN relaxation and search for lower states of the perfect supercell, in our DFT code (160 atoms): 311 s on 8 vCPUs (AMD EPYC).", "r²SCAN relaxation and search for lower states, in our DFT code, 3 runs (160 atoms): 416 to 1,572 s each on 8 vCPUs (AMD EPYC 9755)."]}